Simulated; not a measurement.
{"formula": "LiLuF4", "space_group": "I4_1/a", "property": "the elastic constants, and the bulk, shear and Young's moduli", "method": {"name": "small strains, starting from the crystal as relaxed in vdW-DF2", "program": "VASP 6.6.1", "run_in": "vdW-DF2", "as_run": ["VASP strained the relaxed crystal, in vdW-DF2."], "in_general": "The cell is strained slightly along each independent direction, its atoms are relaxed, and the elastic constants are read from the stresses, in the ground state's own method and magnetic order. The moduli are Hill's means for a dense polycrystal at 0 K. They say how a perfect crystal gives at first, and nothing of when it yields or breaks. Our DFT code, VASP or ABINIT gives the forces and stresses, and our own scripts fit the constants to them. Outside our DFT code they also relax the atoms, and they correct VASP's stress for its cutoff."}, "notes": ["VASP strained the relaxed crystal, in vdW-DF2."], "structure": {"origin_choice": 2, "cell": {"a": 5.212, "c": 10.798}, "sites": [["Li", "4a", 0, 0.25, 0.125], ["Lu", "4b", 0, 0.25, 0.625], ["F", "16f", 0.1654, 0.0315, 0.7949]], "relaxed_in": "vdW-DF2", "starting_structure": "a guess, made by putting other elements into another crystal's structure, and relaxing or resizing it with learned potentials"}, "values": {"bulk_modulus_in_GPa": 83, "shear_modulus_in_GPa": 35, "Young's_modulus_in_GPa": 91}, "notes_on_the_results": {"notes": ["Elastic constants in GPa (atoms relaxed under strains of about 1%, x along a and y in the plane of a and b): C₁₁ = 126, C₁₂ = 53.2, C₁₃ = 60.1, C₃₃ = 157, C₄₄ = 38.6, C₆₆ = 26.2, C₁₆ = 10.8.", "A polycrystal, by Hill's mean: bulk modulus 83.3 GPa, shear modulus 34.7 GPa, Young's modulus 91.5 GPa, Poisson's ratio 0.32."]}, "run_times": {"this_calculation": ["The learned potential PET-OMat, finite-difference Hessian to precondition DFT's relaxation, 5 runs (12 atoms): 8 to 10 s each on 4 vCPUs (Intel Xeon), summing to 45 s.", "VASP, vdW-DF2 relaxation in a fixed cell for the elastic constants, 5 runs (12 atoms, 128 k-points): from 2.4 min (2 steps) to 13 min (6 steps) on 16 vCPUs, summing to 37 min.", "Together these used 9.8 vCPU-hours."]}}